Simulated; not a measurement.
{"material": "Pnma Sb₂Se₃(100) on Fm-3m Li₂S(110)", "family": "junctions of semiconductors and insulators", "design": {"substrate": "Li2S", "film": "Sb2Se3", "fit": 1}, "method": "One abrupt interface between two stoichiometric slabs in vacuum, at 0 K, with the film strained to the substrate. Indices are on the axes of each space group's standard setting. Each crystal was relaxed beforehand in r²SCAN+rVV10 in VASP. The learned potential PET-MAD ranked its faces and endings, and with D3 chose the arrangement, and but for magnetic metals and some other magnets set the film's thinning and inner displacements and each slab's far face, which DFT holds as they are. r²SCAN+rVV10 in our DFT code (PAW, 480 eV, dipole correction) relaxed up to 6 Å on each side of the interface, and the same atoms of each slab alone, for up to three pairs of endings. The values are those of the pair with the highest work of separation less the cost of its two cuts, which is the potential's less what the bare slabs gain in DFT. Band edges are those of the unstrained bulk crystals in HSE06, plus any spin–orbit shift from r²SCAN in VASP, lined up by the atoms' potentials in each slab's middle, and followed to the interface along any field there.", "check_against_measurements": {"summary": "The valence offsets were compared with published measurements on 103 pairs, whatever face was measured, and the conduction offsets on 40, many of them derived from measured gaps. They were 0.91 and 0.93 eV off (root mean square). Half of the valence offsets were within 0.38 eV, but 19 missed by over 1 eV, and the worst by 3.9 eV. Sorted afterwards, those with a face that is said to be made neutral by a partly filled plane, or with a warning of a field, did no better than predicting no change, and those with a gap of over 6 eV were about 1.2 eV off. The work and the dipole are unchecked. About a fifth of the library was added after this comparison: most of its magnets, ordered alloys and semimetals, every crystal of over 24 atoms, and those with Pr, Nd or a noble gas.", "properties": {"valence offset": {"bar": "missed, with a mean error in a change of 0.92 eV, against a bar of 0.35 and 1.76 for predicting no change", "least_change_taken_as_resolved": "0.95 eV"}, "conduction offset": {"bar": "missed, with a mean error in a change of 0.70 eV, against a bar of 0.35 and 1.42 for predicting no change", "least_change_taken_as_resolved": "0.95 eV"}}}, "known_limit": "Our DFT code often warns that a k-mesh, which is shifted off Γ, lacks the crystal's symmetry. For 107 bulk crystals with that warning, the HSE06 gaps were within 0.1 eV of VASP's. Its effect on the slabs is untested.", "warnings": ["Nothing tests how far the two crystals would react in time, or whether this interface could be grown. Other faces, endings or oxygen contents can give very different values."], "substrate": {"formula": "Li2S", "space_group": "Fm-3m", "lattice_lengths_A": [5.66, 5.66, 5.66], "face": "(110)", "cells_in_the_ending": 1, "outer_planes_before_relaxing": "Li₂S, Li₂S at 2.0 Å", "on_the_relaxed_bare_face": "each element's outermost atom lies at a depth of 0.0 Å for S and 0.1 Å for Li", "hse06_gap_eV": 4.32, "r2scan_rvv10_gap_without_spin_orbit_coupling_eV": 3.8, "spin_orbit_coupling_included": false, "bare_ionisation_energy_eV": 6.12, "bare_electron_affinity_eV": 1.79}, "film": {"formula": "Sb2Se3", "space_group": "Pnma", "lattice_lengths_A": [11.993, 3.991, 11.636], "face": "(100)", "cells_in_the_ending": 1, "outer_planes_before_relaxing": "Se, SbSe at 0.9 Å, SbSe at 2.0 Å, SbSe at 3.0 Å", "on_the_relaxed_bare_face": "each element's outermost atom lies at a depth of 0.0 Å for Se and 0.9 Å for Sb", "note": "The lattice lengths are the unstrained crystal's, and the bare levels the strained film's.", "hse06_gap_eV": 1.34, "r2scan_rvv10_gap_without_spin_orbit_coupling_eV": 1.12, "spin_orbit_coupling_included": true, "bare_ionisation_energy_eV": 5.48, "bare_electron_affinity_eV": 4.14}, "fit": "1 cell of Sb₂Se₃(100) on 2 of Li₂S(110), with [010] along [1-10], in 45.3 Å² and 94 atoms; the film is strained by +0.3% and −2.7% in the plane and +1.7% along its normal", "values": {"valence_offset_eV": 0.91, "conduction_offset_eV": -2.07, "work_of_separation_J_per_m2": 0.36, "shortest_distance_across_A": 2.63, "interface_dipole_eV": 0.27, "alignment": "straddling (type I), with the lower conduction edge in Sb₂Se₃ and the higher valence edge in Sb₂Se₃"}, "standard_errors": {}, "definitions": {"valence_offset_eV": "The film's valence edge less the substrate's.", "conduction_offset_eV": "The film's conduction edge less the substrate's.", "work_of_separation_J_per_m2": "The energy to part the interface into two relaxed slabs, with the film still strained.", "shortest_distance_across_A": "The shortest distance between an atom of the substrate and one of the film.", "interface_dipole_eV": "How far joining raises the film's levels against the substrate's, from where a common vacuum level puts them."}, "search": ["the learned potential PET-MAD, with D3's dispersion, relaxed 32 placings, and has a work of separation of 0.45 J/m² for this one", "Li₂S ends, before relaxing and in one cell of its face, in Li₂S, Li₂S at 2.0 Å", "Sb₂Se₃ ends, before relaxing and in one cell of its face, in Se, SbSe at 0.9 Å, SbSe at 2.0 Å, SbSe at 3.0 Å"], "other_endings": [], "bonding": "shortest distance across 2.63 Å (Se–Li, the film's atom first); contacts within 1.17 times their covalent radii and 0.7 Å of both atoms' shortest: Se–Li 4.4 per nm² at 2.63–2.72 Å", "structure": {"cell_A": [[4.002, 0.0, 0.0], [0.0, 11.32, 0.0], [0.0, 0.0, 56.0]], "symbols": "Li Li S Li Li S Li Li S Li Li S Li Li S Li Li S Li Li S Li Li S Li Li S Li Li S Li Li S Li Li S Li Li S Li Li S Li Li S Li Li S Li Li S Li Li S Se Sb Se Se Sb Sb Se Se Sb Se Se Sb Se Se Sb Sb Se Se Sb Se Se Sb Se Se Sb Sb Se Se Sb Se Se Sb Se Se Sb Sb Se Se Sb Se", "substrate_atoms": 54, "positions_from_the_learned_potential_A": [[2.0, 1.26, 7.16], [2.0, 4.39, 7.15], [0.0, 0.0, 7.09], [0.0, 4.26, 9.06], [0.0, 1.4, 9.06], [2.0, 2.83, 9.02], [2.0, 1.41, 11.05], [2.0, 4.25, 11.05], [0.0, 0.0, 11.06], [4.0, 4.24, 13.04], [0.0, 1.41, 13.04], [2.0, 2.83, 13.04], [2.0, 1.41, 15.04], [2.0, 4.24, 15.04], [0.0, 0.0, 15.04], [0.0, 4.24, 17.04], [4.0, 1.41, 17.04], [2.0, 2.83, 17.04], [2.0, 1.41, 19.03], [2.0, 4.25, 19.03], [0.0, 0.0, 19.02], [4.0, 4.25, 21.0], [0.0, 1.42, 21.02], [2.0, 2.81, 21.06], [2.0, 1.29, 22.95], [2.0, 4.44, 22.86], [0.0, 0.03, 23.02], [2.0, 6.92, 7.16], [2.0, 10.05, 7.15], [0.0, 5.66, 7.09], [0.0, 9.92, 9.06], [0.0, 7.06, 9.06], [2.0, 8.49, 9.02], [2.0, 7.07, 11.05], [2.0, 9.91, 11.05], [0.0, 5.66, 11.06], [4.0, 9.9, 13.04], [0.0, 7.07, 13.04], [2.0, 8.49, 13.04], [2.0, 7.07, 15.04], [2.0, 9.9, 15.04], [0.0, 5.66, 15.04], [0.0, 9.9, 17.04], [4.0, 7.07, 17.04], [2.0, 8.49, 17.04], [2.0, 7.08, 19.05], [2.0, 9.9, 19.04], [0.0, 5.66, 19.0], [4.0, 9.9, 21.04], [4.0, 7.08, 21.03], [2.0, 8.51, 21.04], [2.0, 7.02, 23.09], [2.0, 9.94, 23.02], [0.0, 5.64, 22.9], [0.01, 2.98, 48.91], [2.01, 4.64, 48.01], [2.01, 11.27, 48.04], [0.01, 6.69, 46.81], [0.01, 1.19, 46.79], [2.0, 8.82, 45.86], [2.01, 3.64, 45.64], [0.0, 10.27, 44.73], [0.0, 5.53, 44.49], [2.01, 7.34, 43.66], [0.01, 1.67, 42.68], [2.0, 11.23, 41.89], [2.0, 4.56, 41.69], [0.01, 9.3, 40.74], [0.0, 3.23, 40.48], [2.01, 7.07, 39.76], [2.01, 0.98, 39.51], [0.01, 5.73, 38.56], [0.01, 10.38, 38.36], [2.01, 8.62, 37.56], [0.01, 2.96, 36.58], [2.01, 4.72, 35.79], [2.01, 0.08, 35.59], [0.01, 6.65, 34.64], [0.01, 1.4, 34.37], [2.01, 8.88, 33.67], [2.01, 3.66, 33.41], [0.0, 10.22, 32.47], [0.01, 5.57, 32.26], [2.01, 7.34, 31.47], [0.0, 1.57, 30.48], [2.0, 11.04, 29.58], [2.0, 4.48, 29.52], [0.0, 9.31, 28.46], [4.0, 2.98, 28.29], [2.0, 6.59, 27.81], [2.0, 1.04, 27.28], [4.0, 5.64, 26.35], [4.0, 10.3, 25.98], [2.0, 8.61, 25.27]], "relaxed_positions_A": [[2.0, 1.26, 7.16], [2.0, 4.39, 7.15], [0.0, 0.0, 7.09], [0.0, 4.26, 9.06], [0.0, 1.4, 9.06], [2.0, 2.83, 9.02], [2.0, 1.41, 11.05], [2.0, 4.25, 11.05], [0.0, 0.0, 11.06], [4.0, 4.24, 13.04], [0.0, 1.41, 13.04], [2.0, 2.83, 13.04], [2.0, 1.41, 15.04], [2.0, 4.24, 15.04], [0.0, 0.0, 15.04], [0.0, 4.24, 17.04], [4.0, 1.41, 17.04], [2.0, 2.83, 17.04], [2.0, 1.41, 19.03], [2.0, 4.25, 19.03], [-0.0, 0.0, 19.04], [4.0, 4.25, 21.01], [-0.0, 1.42, 21.02], [2.0, 2.8, 21.08], [2.0, 1.3, 22.96], [2.0, 4.43, 22.88], [-0.0, 0.01, 23.07], [2.0, 6.92, 7.16], [2.0, 10.05, 7.15], [0.0, 5.66, 7.09], [0.0, 9.92, 9.06], [0.0, 7.06, 9.06], [2.0, 8.49, 9.02], [2.0, 7.07, 11.05], [2.0, 9.91, 11.05], [0.0, 5.66, 11.06], [4.0, 9.9, 13.04], [0.0, 7.07, 13.04], [2.0, 8.49, 13.04], [2.0, 7.07, 15.04], [2.0, 9.9, 15.04], [0.0, 5.66, 15.04], [0.0, 9.9, 17.04], [4.0, 7.07, 17.04], [2.0, 8.49, 17.04], [2.0, 7.08, 19.04], [2.0, 9.9, 19.04], [-0.0, 5.66, 19.02], [4.0, 9.9, 21.04], [4.0, 7.07, 21.04], [2.0, 8.51, 21.06], [2.0, 7.02, 23.07], [2.0, 9.93, 23.01], [0.0, 5.65, 22.93], [0.0, 2.99, 48.92], [2.0, 4.65, 48.02], [2.01, 11.29, 48.05], [0.01, 6.7, 46.82], [0.01, 1.2, 46.79], [2.0, 8.83, 45.87], [2.01, 3.66, 45.64], [0.0, 10.28, 44.74], [-0.0, 5.55, 44.5], [2.0, 7.35, 43.67], [0.0, 1.69, 42.68], [2.0, 11.24, 41.89], [2.0, 4.57, 41.69], [0.01, 9.31, 40.74], [0.0, 3.24, 40.48], [2.01, 7.08, 39.76], [2.0, 0.99, 39.51], [0.01, 5.74, 38.56], [0.01, 10.39, 38.37], [2.01, 8.63, 37.57], [0.01, 2.97, 36.58], [2.01, 4.73, 35.8], [2.01, 0.09, 35.59], [0.0, 6.66, 34.64], [0.01, 1.42, 34.37], [2.0, 8.89, 33.68], [2.01, 3.67, 33.41], [0.0, 10.23, 32.47], [0.0, 5.59, 32.27], [2.0, 7.35, 31.47], [-0.0, 1.59, 30.51], [2.0, 11.04, 29.61], [2.0, 4.49, 29.55], [-0.0, 9.32, 28.49], [4.0, 2.98, 28.32], [2.0, 6.6, 27.83], [2.0, 1.05, 27.33], [4.0, 5.66, 26.35], [4.0, 10.28, 25.99], [2.0, 8.6, 25.28]], "largest_force_eV_per_A": 0.07}, "run_times": ["structure search with the learned potential PET-MAD and D3 (94 atoms): 262 s on 16 vCPUs (AMD EPYC).", "r²SCAN+rVV10 potentials and edges of a bulk crystal in our DFT code, 2 runs (3 to 20 atoms): 6 to 27 s each on 16 vCPUs (AMD EPYC).", "HSE06 band edges of a bulk crystal in our DFT code, 2 runs (3 to 20 atoms): 5 to 43 s each on 16 vCPUs (AMD EPYC).", "r²SCAN+rVV10 relaxation of a slab in our DFT code, 3 runs (40 to 94 atoms): 12 to 145 s each on 16 vCPUs (AMD EPYC, Intel Xeon).", "r²SCAN+rVV10 single point of a slab in our DFT code, 3 runs (40 to 94 atoms): 10 to 248 s each on 16 vCPUs (AMD EPYC, Intel Xeon)."]}